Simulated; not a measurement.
{"property": "local vibrational modes of a defect", "host": "α-quartz SiO₂", "formula": "SiO2", "defect": "C on a site of O paired with an interstitial K", "symbol": "C_O–K_i", "charge": "+1", "space_group_of_the_host": "P3_221", "series": ["Local modes of C on a site of O paired with another defect, in α-quartz SiO₂", "Local modes of C_O–K_i in α-quartz SiO₂, by charge", "Local modes of C_O–K_i(+1) across hosts"], "method": "Every value is calculated by DFT, and not measured, in the plane-wave PAW program VASP 6.6.1, and is in the meta-GGA r²SCAN unless it's under another method's name. The cell has 72 sites, on the lattice of r²SCAN in our DFT code, with one mean-value k-point, a cutoff of 500 eV and the PAW files C_GW_new, K_sv_GW, O_GW_new and Si. Its charge has a uniform background, and its forces no correction for that. Each run began with a rough one in PBEsol, from neutral atoms, whose mismatch in charge can set off a BRMIX warning there. The form and spin that it starts from were the lowest at this charge in HSE06, in a search of many sites, shapes and spins in our DFT code, on an earlier build, in which this charge is stable for some Fermi levels. That leaves out states whose carrier spreads into the host's bands. Such a search misses a lower form in about 4% of cases. r²SCAN relaxed that start, and moved the light atom (C#1) by ±0.02 Å along three axes. The other force constants began as the perfect supercell's in r²SCAN, with guessed springs for new bonds. Those that a local mode needs were then calculated, by further moves along it, until at least 95% of it lay along calculated moves. That analysis is by our own code. To compare methods, the screened hybrid HSE06 and the GGAs PBEsol and RPBE were each set to relax the defect in that cell, and to move it there along the highest of those modes, up to three (only the highest of a degenerate set), allowing for a small change in their shape. All keep that one lattice. Each method's own would change its values. There is no dispersion term, spin–orbit coupling, temperature or zero-point expansion of the lattice.", "lab_check": "For modes of heavier atoms, r²SCAN passed a check against 45 measured lines in semiconductors, with none in an oxide. It found no mode for one. Its harmonic values of the rest were 2.0% off on average and 9% at worst, and its changes between defects in one host were 8% off, with the right sign in 269 of the 270 that were over 3%. HSE06 was about 2% off, and PBEsol and RPBE 3 to 4% too low. Over both H and heavier atoms, 45 isotope shifts were 4.6% off. Most of the measured lines were read in abstracts, reviews and tables, and no mode in a gap of the host's bands was among them.", "known_error": "In 95 defects in oxides, nitrides and other crystals with wide gaps, a cell of about twice this size changed local modes by 0.5% on average and 2.6% at most, but for one that relaxed otherwise. A 2×2×2 k-mesh changed those of about 120 defects by 0.2% on average and 3% at most. Harder PAW files at 950 eV changed 115 defects' modes by 0.5% on average and 7% at most. Moving every atom changed three defects' by at most 0.2%. A mode near a band's edge can count as local in one cell and not in another, and one can be missed if it's weakly localised, above all in a gap, or if it lies mostly on a displaced neighbour. Under 1,000 cm⁻¹ HSE06's values, which come from its forces, are now and then rough. ", "definitions": "A local mode here lies outside the perfect crystal's phonon bands (over 1% above their top, or in a gap and 2.5% clear of them), and has at least 30% of its kinetic energy on the light atoms and their neighbours. The defect's other atoms may have modes of their own, which are given apart, and only where they were calculated and lie over 2% above the bands. The point group is that of the atoms within about 3 Å of the defect, to 0.05 Å. Modes that it makes degenerate are given as one, at their mean, since the cell's shape and its k-points can split them, and can lower the point group too. Wavenumbers are harmonic unless they're called anharmonic, and are for each element's commonest isotope. Whether a mode shows in infrared absorption or Raman scattering isn't calculated. A light atom's force constants and own wavenumbers are with every other atom held, along its three principal axes, and aren't lines of a spectrum. Its quartiles are those of the wavenumbers among which its kinetic energy along that axis is shared once all atoms move. Inside the host's bands these are rough, since they rest mostly on the perfect crystal's force constants, and are no sharp lines. A small v is a vacancy.", "notes": ["In its shape's description a list of an atom's neighbours stops at twelve, so more can lie within its range of lengths.", "RPBE has no value for a mode that may mix strongly with others in that method, or that it found unstable."], "structure_in_r²SCAN": {"shape": "One K lies between the sites, with 7 O at 2.40 to 2.94 Å, 1 C at 2.64 Å and 4 Si at 2.92 to 3.09 Å. One C lies 0.33 Å from a 2-fold site of O, with 2 Si at 1.82 to 1.83 Å and 1 K at 2.64 Å. Those two atoms are 2.64 Å apart.", "point_group": "C1", "atoms_Å": {"C#1": "0.000 0.000 0.000", "Si#2": "-1.694 -0.070 -0.659", "Si#3": "1.215 -0.578 1.236", "K#4": "-0.791 1.369 2.111", "O#5": "1.477 0.606 2.330", "O#6": "0.885 2.869 3.601"}, "largest_force_left_eV/Å": 0.008}, "electrons_in_r²SCAN": {"net_spin_μB": 2, "moments_in_the_atoms'_spheres_μB": {"C#1": 0.96}, "least_gap_within_one_spin_at_the_k_point_eV": 4.0, "energies_of_other_net_spins_above_it_unrelaxed_eV": {"0 μB, with every electron paired (opposed spins weren't tried, and may lie lower)": 1.6, "4 μB": 7.14}}, "top_of_the_host's_phonon_bands_in_r²SCAN": "1226 cm⁻¹, from the force constants of a perfect cell of 144 sites. Those lack the long-range field of the longest longitudinal optical waves, which may lie higher, or in a gap. Without that field a gap among the optical bands can also close, and a mode in it then isn't listed.", "local_modes": [{"r²SCAN_wavenumber_cm⁻¹": 1024, "degeneracy": 1, "lies": "in the gap between the host's phonon bands, from 861 to 1062 cm⁻¹", "motion": "C#1 moves to and fro between Si#2 and Si#3, lengthening one distance as it shortens the other: an asymmetric stretch.", "shares_of_its_kinetic_energy": {"C#1": 0.59, "Si#2": 0.08, "O#6": 0.08, "Si#3": 0.07}, "moves_for_a_longest_of_1": {"C#1": "0.83 -0.13 0.54", "Si#2": "-0.24 -0.04 -0.03", "Si#3": "-0.16 0.08 -0.14", "O#6": "0.14 -0.22 -0.17"}, "changes_of_bonds_with_those_moves": {"C#1–Si#2": 1.2, "C#1–Si#3": -1.18, "C#1–K#4": -0.12}, "direction_of_C#1's_move": "57° from the c axis", "isotopes_in_r²SCAN": [{"change": "¹³C in place of ¹²C at C#1", "no_value": "It then mixes with other modes, or no longer counts as local."}], "by_method_cm⁻¹": {"r²SCAN": 1024, "HSE06": 1038, "PBEsol": 1009}, "methods'_range_as_%_of_their_mean": 2.8}], "light_atoms_in_r²SCAN": [{"atom": "C#1", "neighbours_Å": {"Si#2": 1.819, "Si#3": 1.827, "K#4": 2.637}, "principal_axes": [{"axis": "-0.84 0.12 -0.53", "force_constant_eV/Å²": 39.4, "own_wavenumber_cm⁻¹": 945, "quartiles_cm⁻¹": [1010, 1020, 1020]}, {"axis": "0.55 0.19 -0.82", "force_constant_eV/Å²": 8.58, "own_wavenumber_cm⁻¹": 441, "quartiles_cm⁻¹": [360, 440, 470]}, {"axis": "0.00 0.97 0.22", "force_constant_eV/Å²": 6.51, "own_wavenumber_cm⁻¹": 384, "quartiles_cm⁻¹": [290, 400, 440]}]}], "bonds_by_method_Å": {"mean from C#1 to Si#2 and Si#3": {"r²SCAN": 1.823, "HSE06": 1.82, "PBEsol": 1.824, "RPBE": 1.825}}, "host_crystal": {"primitive_cell_Å": ["4.9192 0.0000 0.0000", "-2.4596 4.2602 0.0000", "0.0000 0.0000 5.4160"], "supercell_matrices": {"72 sites": [[-1, -2, -1], [1, 2, -1], [2, 0, -1]]}}, "run_times": ["r²SCAN relaxation, force constants and local modes, in VASP, in the small cell (73 atoms): 3,951 s on 16 vCPUs (AMD EPYC).", "HSE06 relaxation and displacements, in VASP, in the small cell (73 atoms): 3,978 s on 32 vCPUs (Intel Xeon).", "PBEsol relaxation and displacements, in VASP, in the small cell (73 atoms): 1,146 s on 16 vCPUs (AMD EPYC).", "RPBE relaxation and displacements, in VASP, in the small cell (73 atoms): 1,152 s on 16 vCPUs (AMD EPYC).", "r²SCAN single point at another spin, in VASP, in the small cell, 2 runs (73 atoms): 124 to 146 s each on 16 vCPUs (AMD EPYC)."]}